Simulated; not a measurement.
{"formula": "Ba3S4Br2", "space_group": "C2/c", "property": "Bader charges", "method": {"name": "r²SCAN+rVV10, with Bader's analysis of the density", "program": "our DFT code", "known_error": "In our tests on over 100 crystals, our DFT code's and VASP's mean charges of an element differed by 0.01 e in the median, and by about 0.3 e at most, in perchlorates, where our DFT code's match a calculation with all the electrons."}, "notes": ["A Bader charge is not an oxidation state: in a salt it's usually smaller, and in an alloy it also counts how the atoms share the space.", "Our own script averages the atoms' charges, and gives any maximum of the density on a bond between two like atoms of a non-metal or metalloid to those atoms.", "The remaining notes are on the crystal's structure and ground state.", "The gap in r²SCAN+rVV10 is typically 20 to 30% too narrow, by our tests."], "values": {"mean_charges_e": {"Ba": 1.51, "S": -0.74, "Br": -0.79}, "mean_basin_volumes_Å3": {"Ba": 27.0, "S": 28.5, "Br": 41.6}}, "structure": {"cell": {"a": 14.488, "b": 9.805, "c": 8.056, "beta": 103.44}, "sites": [["Ba", "4e", 0, 0.1605, 0.25], ["Ba", "8f", 0.1722, 0.3998, 0.7542], ["S", "8f", 0.0341, 0.405, 0.0035], ["S", "8f", 0.1997, 0.293, 0.3982], ["Br", "8f", 0.1312, 0.0974, 0.9358]], "relaxed_in": "r²SCAN+rVV10", "starting_structure": "a guess, made by putting other elements into another crystal's structure, and relaxing or resizing it with learned potentials"}, "ground_state": {"method": "r²SCAN+rVV10", "program": "our DFT code", "energy_above_hull_meV_per_atom": 7, "magnetic_order": "none"}, "run_times": {"this_property": ["Our DFT code, r²SCAN+rVV10 single point with Bader charges (18 atoms, 72 k-points): 16 s on 16 vCPUs (Intel Xeon)."]}}